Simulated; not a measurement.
{"material": "amorphous Ge₃₄As₅Te₆₁", "family": "chalcogenide glasses", "design": {"Ge": 34, "As": 5, "Sb": 0, "Si": 0, "Ga": 0, "chalcogens": {"Te": 100}}, "nominal_atomic_percent": {"Ge": 34, "As": 5, "Te": 61.0}, "method": "One small cell of this glass, which a learned potential quenched from the melt. r²SCAN-D3 in the DFT code relaxed the atoms without spin, in a cell whose volume the potential had set, and HSE06 was run on the result. A gap lies between a cell's highest filled and lowest empty levels at Γ. The gap without tail states leaves about four orbitals per hundred atoms out of each band. The formation energy is from the elements' crystals, with no correction. The quench is many orders of magnitude faster than any real melt's, and the glass has no hydrogen or pores, so a deposited film may be denser or lighter. This composition may crystallise or unmix when it is really melted. In tests r²SCAN-D3 lowered the potential's resting cells by 20 to 75 meV/atom, so the potential's structures are approximate.", "check_against_measurements": "None of these values has been checked against measurements.", "atoms_in_the_cell": {"As": 4, "Ge": 27, "Te": 48}, "shows_crystalline_order": false, "formation_energy_ev_per_atom": 0.047, "r2scan_gap_ev": 0.597, "r2scan_gap_without_tail_states_ev": 0.917, "hse06_gap_ev": 0.838, "hse06_gap_without_tail_states_ev": 1.232, "relaxation": {"converged": true, "steps": 17, "energy_change_ev": -1.578, "largest_force_left_ev_per_angstrom": 0.056}, "structure_from_the_learned_potential": {"cubic_cell_side_angstrom": 13.817, "positions_angstrom": {"As": [[10.796, 3.188, 12.095], [11.305, 8.421, 3.094], [5.188, 12.377, 0.903], [5.804, 11.068, 12.68]], "Ge": [[9.225, 2.034, 10.542], [1.598, 2.0, 6.381], [12.505, 9.813, 12.024], [6.365, 7.055, 7.196], [4.997, 3.423, 4.852], [12.894, 11.549, 9.042], [4.066, 6.582, 10.674], [9.706, 8.818, 0.663], [3.61, 12.588, 6.277], [13.062, 2.592, 2.822], [0.149, 13.764, 9.839], [6.99, 10.926, 6.419], [2.737, 12.921, 11.757], [9.381, 5.028, 3.823], [13.553, 11.818, 3.15], [13.205, 8.284, 1.478], [6.945, 0.559, 3.546], [6.196, 3.662, 8.835], [6.402, 9.057, 0.162], [13.758, 4.462, 10.204], [1.861, 5.633, 13.421], [2.638, 5.622, 7.466], [1.388, 11.235, 6.531], [12.871, 5.104, 5.326], [9.599, 1.887, 1.661], [7.595, 0.578, 7.617], [9.098, 11.173, 10.891]], "Te": [[1.673, 2.54, 1.891], [9.069, 3.944, 0.119], [3.918, 7.969, 7.478], [3.414, 4.127, 9.528], [8.108, 7.726, 12.608], [5.408, 2.507, 2.479], [9.186, 2.295, 4.241], [10.396, 13.475, 10.313], [11.924, 0.747, 1.397], [1.28, 6.583, 2.025], [3.178, 11.074, 2.141], [10.996, 9.616, 9.594], [9.097, 2.738, 7.989], [8.245, 8.677, 6.339], [8.894, 12.673, 6.181], [5.289, 1.474, 6.642], [6.522, 5.526, 5.038], [12.67, 8.192, 5.455], [0.758, 3.324, 13.113], [3.44, 10.39, 11.856], [2.503, 4.354, 5.085], [1.385, 7.217, 11.402], [1.119, 9.587, 4.426], [5.221, 11.264, 4.509], [4.459, 7.646, 1.109], [8.061, 13.688, 1.144], [12.008, 7.359, 13.146], [2.364, 0.299, 4.436], [12.772, 2.142, 9.085], [5.556, 10.901, 8.615], [2.708, 0.114, 9.31], [6.714, 2.393, 11.209], [12.892, 12.481, 6.579], [11.134, 5.256, 10.566], [10.4, 5.642, 6.229], [10.474, 11.164, 13.303], [1.173, 9.933, 8.781], [12.814, 2.223, 5.426], [11.002, 10.983, 3.361], [7.675, 9.826, 2.261], [7.116, 6.148, 9.516], [4.134, 0.56, 13.405], [0.256, 13.422, 12.424], [4.542, 5.362, 13.255], [6.499, 13.288, 9.784], [11.995, 4.989, 2.532], [0.395, 10.563, 0.709], [0.116, 6.103, 7.964]]}}, "structure_relaxed_by_dft": {"cubic_cell_side_angstrom": 13.817, "positions_angstrom": {"As": [[10.749, 3.357, 11.892], [11.497, 8.246, 3.092], [5.224, 12.349, 1.014], [5.937, 11.191, 12.787]], "Ge": [[9.173, 2.114, 10.44], [1.171, 1.166, 6.302], [12.688, 10.164, 12.041], [6.282, 7.068, 7.261], [4.969, 3.553, 4.876], [13.097, 11.783, 8.985], [4.154, 6.619, 10.696], [9.822, 8.974, 0.386], [3.842, 12.588, 6.222], [12.938, 2.527, 2.681], [0.081, 0.156, 9.947], [7.037, 10.837, 6.574], [2.733, 12.851, 11.762], [9.337, 5.06, 3.645], [13.686, 11.686, 3.367], [13.477, 8.201, 1.548], [6.795, 0.816, 3.608], [6.127, 3.749, 8.728], [6.463, 9.089, 0.163], [13.628, 4.789, 10.393], [1.876, 5.559, 13.47], [2.557, 5.524, 7.517], [1.746, 11.064, 6.676], [12.899, 4.934, 5.181], [9.435, 1.86, 1.414], [7.417, 0.657, 7.64], [9.039, 11.263, 10.91]], "Te": [[1.597, 2.465, 1.878], [8.953, 3.977, 13.732], [3.773, 7.874, 7.36], [3.295, 4.221, 9.665], [8.185, 7.86, 12.465], [5.382, 2.837, 2.438], [9.208, 2.328, 4.004], [10.333, 13.599, 10.348], [11.811, 0.875, 1.054], [1.424, 6.339, 2.13], [3.429, 10.499, 2.323], [11.177, 10.018, 9.617], [8.947, 2.82, 7.886], [8.264, 8.583, 6.413], [8.822, 12.735, 6.333], [5.142, 1.478, 6.56], [6.569, 5.582, 5.127], [12.565, 7.954, 5.464], [0.846, 3.18, 13.108], [3.639, 10.404, 11.823], [2.413, 4.174, 5.26], [1.114, 7.276, 11.712], [1.061, 9.448, 4.598], [5.546, 11.415, 4.457], [4.289, 7.887, 0.996], [7.927, 13.567, 1.311], [12.057, 7.575, 13.21], [2.421, 13.732, 4.232], [12.816, 2.267, 9.01], [5.686, 10.805, 8.747], [2.657, 0.204, 9.433], [6.624, 2.447, 11.101], [13.318, 12.515, 6.458], [10.935, 5.51, 10.412], [10.432, 5.557, 6.101], [10.513, 11.358, 13.246], [1.159, 9.985, 9.039], [12.622, 1.961, 5.221], [11.113, 10.817, 3.235], [7.963, 9.607, 2.226], [6.906, 6.222, 9.666], [3.914, 0.413, 13.652], [0.206, 13.172, 12.447], [4.536, 5.393, 13.205], [6.264, 13.496, 9.834], [11.857, 4.912, 2.467], [0.8, 10.528, 0.934], [0.053, 6.056, 8.034]]}}, "run_times": ["a learned potential's quench at 0.5 K/ps in LAMMPS, 4 melts to a run, 4 runs (400 atoms): 5,965 to 6,029 s each on 4 vCPUs (AMD EPYC).", "a learned potential's quench of 6 small cells in LAMMPS (80 atoms): 280 s on 4 vCPUs (AMD EPYC).", "r²SCAN-D3 relaxation, 6 runs (79 to 80 atoms): 212 to 357 s each on 16 vCPUs (AMD EPYC, Intel Xeon).", "r²SCAN-D3 single point, 6 runs (79 to 80 atoms): 10 to 18 s each on 16 vCPUs (AMD EPYC).", "HSE06 single point, 6 runs (79 to 80 atoms): 38 to 54 s each on 16 vCPUs (AMD EPYC, Intel Xeon)."]}